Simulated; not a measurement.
{"series": "Adsorption of Zr(NMe2)4 on β-Ga₂O₃(010)", "what_changes": "how the surface is ended", "about": "These values are gathered from the members' own records, and the series may have further members that aren't given here. A pair of members is compared in the methods that have both. The methods disagree on it if two put it in opposite orders, each by more than any stated margin, and it's otherwise too close to tell if one is within that margin. Signs are counted likewise. A percentage is null where the mean size is within the margin. Agreement between methods doesn't show that they're right.", "quantities": [{"quantity": "adsorption energy, in eV", "methods_and_checks": ["Plane-wave PAW DFT, with one adsorbate in a periodic slab's cell. A learned potential proposed the poses, r²SCAN+rVV10 relaxed the best, and the other functionals took its lowest structure, which they relaxed again on metals and left as it was elsewhere, so another form may be lower in them. Each value is for the lowest structure found in which the adsorbate stays whole, counted from the clean slab and the free adsorbate, and is negative for binding. A member that reacted in every start, or in effect in its lowest structure, is missing. Reactions weren't searched for and no barrier was calculated, so a member with no remark on a lower product may be only metastable too. Members can also differ in their cell, as each one's coverage shows, and unlike surfaces in their slab's thickness and in how fully they're ended."], "members": [{"member": "bare β-Ga₂O₃(010)", "note": "0.7 per nm²; Zr bonded to the surface's O at 2.06 Å, with 1 Zr–N bond much stretched, with 1 Ga–O bond of the slab opened; counted from a metastable form of the clean slab; its class is unchecked against measurements; its own record has a doubt", "r²SCAN+rVV10": -5.76, "rev-vdW-DF2": -4.88, "RPBE-D3": -4.55, "HSE06-D3": -5.68, "ωB97M-V": -5.99}, {"member": "fluorinated β-Ga₂O₃(010), with 2.9 terminal F and 8.7 bridging F per nm²", "note": "0.7 per nm²; Zr bonded to the surface's F at 2.16 Å, with 1 Ga–F bond of the slab opened; counted from a metastable form of the clean slab; its class is unchecked against measurements", "r²SCAN+rVV10": -4.13, "rev-vdW-DF2": -3.47, "RPBE-D3": -3.19, "HSE06-D3": -3.9, "ωB97M-V": -4.16}, {"member": "hydroxylated β-Ga₂O₃(010), with 5.8 terminal OH and 5.8 bridging OH per nm²", "note": "0.7 per nm²; Zr bonded to the surface's O at 2.16 Å, hydrogen-bonded; counted from a metastable form of the clean slab; the search also met a lower product of a reaction, at -3.39 eV in r²SCAN+rVV10; its class is unchecked against measurements", "r²SCAN+rVV10": -1.92, "rev-vdW-DF2": -1.47, "RPBE-D3": -1.55, "HSE06-D3": -1.8, "ωB97M-V": -1.97}], "agreement": {"margin": 0.05, "all methods": {"on_each_member's_sign": {"agree": 3, "disagree": 0}, "on_each_pair's_order": {"agree": 3, "disagree": 0}}, "rev-vdW-DF2 against r²SCAN+rVV10": {"on_each_member's_sign": {"agree": 3, "disagree": 0}, "on_each_pair's_order": {"agree": 3, "disagree": 0}, "mean_difference": 0.663, "mean_absolute_difference_as_percent_of_the_mean_size": 16.9, "mean_absolute_difference_in_changes_between_members_as_percent_of_their_mean_size": 11.2}, "RPBE-D3 against r²SCAN+rVV10": {"on_each_member's_sign": {"agree": 3, "disagree": 0}, "on_each_pair's_order": {"agree": 3, "disagree": 0}, "mean_difference": 0.84, "mean_absolute_difference_as_percent_of_the_mean_size": 21.3, "mean_absolute_difference_in_changes_between_members_as_percent_of_their_mean_size": 21.9}, "HSE06-D3 against r²SCAN+rVV10": {"on_each_member's_sign": {"agree": 3, "disagree": 0}, "on_each_pair's_order": {"agree": 3, "disagree": 0}, "mean_difference": 0.143, "mean_absolute_difference_as_percent_of_the_mean_size": 3.6, "mean_absolute_difference_in_changes_between_members_as_percent_of_their_mean_size": 3.9}, "ωB97M-V against r²SCAN+rVV10": {"on_each_member's_sign": {"agree": 3, "disagree": 0}, "on_each_pair's_order": {"agree": 3, "disagree": 0}, "mean_difference": -0.103, "mean_absolute_difference_as_percent_of_the_mean_size": 2.6, "mean_absolute_difference_in_changes_between_members_as_percent_of_their_mean_size": 5.2}}}]}